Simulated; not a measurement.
{"series": "Diffusion of O as an interstitial along grain boundaries of CoSi (B20)", "what_changes": "the boundary", "about": "These values are gathered from the members' own records, and the series may have further members that aren't given here. A pair of members is compared in the methods that have both. The methods disagree on it if two put it in opposite orders, each by more than any stated margin, and it's otherwise too close to tell if one is within that margin. Signs are counted likewise. A percentage is null where the mean size is within the margin. Agreement between methods doesn't show that they're right.", "quantities": [{"quantity": "migration barrier in the easiest direction, in eV", "methods_and_checks": ["Each migration barrier counts from the lowest state in its own cell, so a boundary that binds the mover can have a higher one than the crystal and still carry more. A migration barrier leaves out the cost of forming the defect. Antisites weren't sought beside a guest, while one of the host's own defects stands for any small group that was found with that atom less or more. Too few measurements could be compared to pass or fail our migration barriers in conducting compounds. The mean error of r²SCAN was 1.56 eV for 3 loosely measured activation energies of guests in films of TiN (205% of their size, with all of ours too high). Such measurements disagree widely, and a film may have open gaps between its grains."], "members": [{"member": "(110) twin boundary"}, {"member": "Σ5 (210) twin boundary"}, {"member": "Σ3 (112) twin boundary"}, {"member": "Σ3 (111) twin boundary"}]}, {"quantity": "segregation energy of the lowest state, in eV (negative where it's bound)", "methods_and_checks": ["Each migration barrier counts from the lowest state in its own cell, so a boundary that binds the mover can have a higher one than the crystal and still carry more. A migration barrier leaves out the cost of forming the defect. Antisites weren't sought beside a guest, while one of the host's own defects stands for any small group that was found with that atom less or more. Too few measurements could be compared to pass or fail our migration barriers in conducting compounds. The mean error of r²SCAN was 1.56 eV for 3 loosely measured activation energies of guests in films of TiN (205% of their size, with all of ours too high). Such measurements disagree widely, and a film may have open gaps between its grains."], "members": [{"member": "(110) twin boundary"}, {"member": "Σ5 (210) twin boundary"}, {"member": "Σ3 (112) twin boundary"}, {"member": "Σ3 (111) twin boundary"}]}, {"quantity": "migration barrier in the easiest direction less the perfect crystal's, in eV", "methods_and_checks": ["Each migration barrier counts from the lowest state in its own cell, so a boundary that binds the mover can have a higher one than the crystal and still carry more. A migration barrier leaves out the cost of forming the defect. Antisites weren't sought beside a guest, while one of the host's own defects stands for any small group that was found with that atom less or more. Too few measurements could be compared to pass or fail our migration barriers in conducting compounds. The mean error of r²SCAN was 1.56 eV for 3 loosely measured activation energies of guests in films of TiN (205% of their size, with all of ours too high). Such measurements disagree widely, and a film may have open gaps between its grains."], "members": [{"member": "(110) twin boundary"}, {"member": "Σ5 (210) twin boundary"}, {"member": "Σ3 (112) twin boundary"}, {"member": "Σ3 (111) twin boundary"}]}, {"quantity": "activation energy of that mover's dilute flux in the easiest direction less the perfect crystal's, in eV (with the segregation energy counted)", "methods_and_checks": ["Each migration barrier counts from the lowest state in its own cell, so a boundary that binds the mover can have a higher one than the crystal and still carry more. A migration barrier leaves out the cost of forming the defect. Antisites weren't sought beside a guest, while one of the host's own defects stands for any small group that was found with that atom less or more. Too few measurements could be compared to pass or fail our migration barriers in conducting compounds. The mean error of r²SCAN was 1.56 eV for 3 loosely measured activation energies of guests in films of TiN (205% of their size, with all of ours too high). Such measurements disagree widely, and a film may have open gaps between its grains."], "members": [{"member": "(110) twin boundary"}, {"member": "Σ5 (210) twin boundary"}, {"member": "Σ3 (112) twin boundary"}, {"member": "Σ3 (111) twin boundary"}]}]}